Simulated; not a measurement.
{"formula": "BaCu2In3", "space_group": "P6/mmm", "property": "Bader charges", "method": {"name": "r²SCAN, with Bader's analysis of the density", "program": "our DFT code", "known_error": "In our tests on over 100 crystals, our DFT code's and VASP's mean charges of an element differed by 0.01 e in the median, and by about 0.3 e at most, in perchlorates, where our DFT code's match a calculation with all the electrons."}, "notes": ["A Bader charge is not an oxidation state: in a salt it's usually smaller, and in an alloy it also counts how the atoms share the space.", "Our own script averages the atoms' charges, and gives any maximum of the density on a bond between two like atoms of a non-metal or metalloid to those atoms.", "Electrons between the atoms, as in an electride, count as an atom's unless the density has a maximum there."], "values": {"mean_charges_e": {"Ba": 1.19, "Cu": -0.34, "In": -0.17}, "mean_basin_volumes_Å3": {"Ba": 27.5, "Cu": 18.0, "In": 25.1}}, "structure": {"cell": {"a": 6.105, "c": 4.301}, "sites": [["Ba", "1a", 0, 0, 0], ["Cu", "2c", "1/3", "2/3", 0], ["In", "3g", 0.5, 0, 0.5]], "relaxed_in": "r²SCAN", "starting_structure": "a guess, made by putting other elements into a known structure and scaling its cell"}, "ground_state": {"method": "r²SCAN", "program": "our DFT code", "energy_above_hull_meV_per_atom": 112, "magnetic_order": "none"}, "run_times": {"this_property": ["Our DFT code, r²SCAN single point with Bader charges (6 atoms, 768 k-points): 19 s on 4 vCPUs (AMD EPYC)."]}}